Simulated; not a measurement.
{"series": "Thermal ALD on RuAl(100) from RuCl4", "what_changes": "the co-reactant", "about": "These values are gathered from the members' own records, and the series may have further members that aren't given here. A pair of members is compared in the methods that have both. The methods disagree on it if two put it in opposite orders, each by more than any stated margin, and it's otherwise too close to tell if one is within that margin. Signs are counted likewise. A percentage is null where the mean size is within the margin. Agreement between methods doesn't show that they're right.", "quantities": [{"quantity": "the lowest temperature at which the film grows, limited or not, in K", "methods_and_checks": ["Our own mean-field simulations of thermal ALD on one face of the film, every 25 °C from 50 to 650 °C, with rate constants from plane-wave DFT: rev-vdW-DF2's structures and vibrations, and each functional's single points. Doses are 10 Pa of the precursor for 2 s and 100 Pa of each co-reactant for 10 s. optB88-vdW is close kin to rev-vdW-DF2, and RPBE has no dispersion, which can give a molecule a false barrier to landing. The model has only the film's own surface and buries free carbon only where a quantity says so, so it can miss the decomposition that ends a real window. It assumes that by-products never return, so that an uphill cycle can run, that a dose of Si or B limits itself, and that just one layer of a compound film can react in a cycle, and mixes freely. It also assumes that H and a co-reactant's own species don't crowd the precursor's, though in DFT's layers they do. Many windows rest on that, so a note gives rev-vdW-DF2's value with shared crowding where it differs. Each cycle has its own list of steps, whose choice can change a carbon-bearing precursor's growth hundreds of times, and decide whether there is any. A full layer can jam, since a step's products need their whole size in it, which can give a false lack of growth. Growth can be very sensitive to those sizes: making one residue 7% smaller cut one cycle's a hundredfold, and giving fragments that differ only in H their own sizes, in place of one, moved some onsets by over 200 K, in several functionals alike. Growth counts as the film's where it's near its composition, the precursor doesn't go on depositing with its residues, and no one foreign solid stays favoured, with over one atom a nm² of its foreign elements on the face, through all the doses (in unlimited growth, the precursor's) of the last cycle, or of most of the last ones where they swing. One usually is after some dose, so a real film may be impure. Growth doesn't count as self-limited where a longer dose of the precursor, or of a co-reactant with Al or Zn, was found to raise the deposit steeply, to several layers. All four functionals put every checked deposition from a halide, a carbonyl or RuO4 too far uphill, by about half of its enthalpy's mean size, so a lack of growth, or etching, may be false even where they agree. This model missed our pass mark against published processes (70% of each outcome right, and temperatures within 50 K, better than guessing their median and 75% in order). So did an earlier version, whose cases guided its changes. It ran at its own doses, on flat faces, and is fitted to no case, but wasn't built blind to any. Growth counted, self-limited or not, at any temperature that the paper tried, unless one foreign solid stayed favoured. The figures are rev-vdW-DF2's. Its new cases are too few for a pass. Of 6 processes that grew the metal, it grew it in 3, but all of those are just old cases with one more dose. In 6 that grew an oxide or a nitride, it grew no metal, but nothing else either. For 7 precursors, its temperatures of decomposition were a mean 219 K from the published ones (42% of the absolute temperature; +162 K with its sign), or 120 K (23%; +40 K) if their carbon can become graphite, against 85 K for guessing their median. Many of the published ones are only upper bounds, and one is disputed. On the old cases, which are no test of the changes, it grew the metal in 19 of the 24 that did (RPBE in 4, and rev-vdW-DF2 in 2 if every adsorbate crowds every other), and wrongly in 3 of the 11 that didn't. It was off by 78 K (16%; +58 K) in 18 lowest reported temperatures of growth, against 47 K for guessing, and by 267 K (50%; +255 K) in 8 of decomposition, or 126 K (24%; +37 K) with graphite, against 86 K. Temperatures outside 50 to 650 °C count as those ends, and without graphite 9 of the 15 precursors didn't decompose below 650 °C. Most of the processes that grew the metal burn the ligands of Ru, Rh or Ir, and none confirms the model's growth from a chloride, or of a silicide or an aluminide. The model also missed our pass mark on published processes for Co, Cu, Ni, Pt, W and four nitrides, with no silicide or aluminide among them. They were listed beforehand, but the model was then changed after runs on closely related cycles, and a few weren't calculated. In rev-vdW-DF2 it grew the metal in 13 of 15 that did (7 if every adsorbate crowds every other, and 4 in RPBE), though two of those were only a Cu precursor's own decomposition. The count stayed at 13 until more of nitrogen's steps were added, which made it 14, but that came after these results had been seen, so the gain is no test. It grew the metal in just 2 of 12 more that had been set aside as poorer tests. It grew a conducting nitride in 2 of 10 that did, and only from 450 °C. Of 28 that gave an oxide, another nitride or nothing, it wrongly grew the conductor in 11 (4 with that crowding), and nothing in 14. With O₂ or O₃ as the only co-reactant, all 12 processes of Co, Cu, Ni and W really gave oxides, but it gave the metal in 7. It was off by a mean 122 K (23% of the absolute temperature; +89 K with its sign) in 11 lowest reported temperatures of growth, most of all on the nitrides, against 79 K for guessing their median. In 11 temperatures of decomposition, many only bounds and none on Cu or Ni, it was off by 264 K (51%; +264 K), or 135 K (26%; +84 K) with graphite, against 66 K. Those figures count as 650 °C the 2 that didn't grow below that, and the 7 that didn't decompose (1 with graphite)."], "members": [{"member": "Al(C2H5)3", "note": "None up to 923 K in r²SCAN+rVV10, optB88-vdW and RPBE. With shared crowding, none. Any metal from the precursor by itself grows at this compound face's rates, though it would soon cover the face, so such growth may be false. RuCl3 (which is assumed to be as volatile as RuI3) leaves as fast as its vapour pressure in the model allows at 400 to 600 °C in rev-vdW-DF2; 350 to 600 °C in r²SCAN+rVV10; 425 to 650 °C in optB88-vdW. That rate is an upper bound, and the pressure can be several powers of ten off, so any etching, onset or end of growth there is unsure. Each functional takes free RuCl4 at its own lowest spin, with 0 unpaired electrons in rev-vdW-DF2, but 4 in r²SCAN+rVV10. On the face they all began from rev-vdW-DF2's spin, so one that favours another may bind it too weakly, by up to several tenths of an eV. In rev-vdW-DF2 at 150 °C more of the metal goes into Ru2Al3 than into RuAl. It counts as the film because the whole deposit is within 9 at.% of its composition. In rev-vdW-DF2 at 175 to 400 °C a dose converts or removes nearly all of the main solid in the one layer within reach, so with a deeper reach it might go on.", "rev-vdW-DF2": 423.0}, {"member": "Al(CH3)2Cl and then H2", "note": "None up to 923 K in r²SCAN+rVV10. With shared crowding, none. At 300 °C rev-vdW-DF2 favours solid C after Al(CH3)2Cl, by 1.01 eV an atom; and C after H2, by 0.80 eV an atom. The model keeps such atoms on top, for another dose to remove, so a real film may be less pure, or that solid. Any metal from the precursor by itself grows at this compound face's rates, though it would soon cover the face, so such growth may be false. RuCl3 (which is assumed to be as volatile as RuI3) leaves as fast as its vapour pressure in the model allows at 400 to 600 °C in rev-vdW-DF2; 350 to 600 °C in r²SCAN+rVV10; 425 to 650 °C in optB88-vdW. That rate is an upper bound, and the pressure can be several powers of ten off, so any etching, onset or end of growth there is unsure. Each functional takes free RuCl4 at its own lowest spin, with 0 unpaired electrons in rev-vdW-DF2, but 4 in r²SCAN+rVV10. On the face they all began from rev-vdW-DF2's spin, so one that favours another may bind it too weakly, by up to several tenths of an eV. In rev-vdW-DF2 at 300 °C more of the metal goes into Ru2Al3 than into RuAl. It counts as the film because the whole deposit is within 9 at.% of its composition. In rev-vdW-DF2 at 325 to 400 °C a dose converts or removes nearly all of the main solid in the one layer within reach, so with a deeper reach it might go on.", "rev-vdW-DF2": 573.0, "optB88-vdW": 548.0, "RPBE": 523.0}, {"member": "Al(CH3)3", "note": "None up to 923 K in RPBE. With shared crowding, 798 K. At 300 °C rev-vdW-DF2 favours solid C after Al(CH3)3, by 1.00 eV an atom. The model keeps such atoms on top, for another dose to remove, so a real film may be less pure, or that solid. Any metal from the precursor by itself grows at this compound face's rates, though it would soon cover the face, so such growth may be false. RuCl3 (which is assumed to be as volatile as RuI3) leaves as fast as its vapour pressure in the model allows at 400 to 600 °C in rev-vdW-DF2; 350 to 600 °C in r²SCAN+rVV10; 425 to 650 °C in optB88-vdW. That rate is an upper bound, and the pressure can be several powers of ten off, so any etching, onset or end of growth there is unsure. Each functional takes free RuCl4 at its own lowest spin, with 0 unpaired electrons in rev-vdW-DF2, but 4 in r²SCAN+rVV10. On the face they all began from rev-vdW-DF2's spin, so one that favours another may bind it too weakly, by up to several tenths of an eV. In rev-vdW-DF2 at 325 to 400 °C a dose converts or removes nearly all of the main solid in the one layer within reach, so with a deeper reach it might go on.", "rev-vdW-DF2": 573.0, "r²SCAN+rVV10": 573.0, "optB88-vdW": 573.0}, {"member": "Al(CH3)3 and then H2", "note": "None up to 923 K in r²SCAN+rVV10 and RPBE. With shared crowding, 798 K. At 300 °C rev-vdW-DF2 favours solid C after Al(CH3)3, by 1.00 eV an atom; and C after H2, by 0.83 eV an atom. The model keeps such atoms on top, for another dose to remove, so a real film may be less pure, or that solid. Any metal from the precursor by itself grows at this compound face's rates, though it would soon cover the face, so such growth may be false. RuCl3 (which is assumed to be as volatile as RuI3) leaves as fast as its vapour pressure in the model allows at 400 to 600 °C in rev-vdW-DF2; 350 to 600 °C in r²SCAN+rVV10; 425 to 650 °C in optB88-vdW. That rate is an upper bound, and the pressure can be several powers of ten off, so any etching, onset or end of growth there is unsure. Each functional takes free RuCl4 at its own lowest spin, with 0 unpaired electrons in rev-vdW-DF2, but 4 in r²SCAN+rVV10. On the face they all began from rev-vdW-DF2's spin, so one that favours another may bind it too weakly, by up to several tenths of an eV. In rev-vdW-DF2 at 325 to 400 °C a dose converts or removes nearly all of the main solid in the one layer within reach, so with a deeper reach it might go on.", "rev-vdW-DF2": 573.0, "optB88-vdW": 573.0}, {"member": "Al(CH3CH(CH2)CH3)3", "note": "None up to 923 K in rev-vdW-DF2, r²SCAN+rVV10, optB88-vdW and RPBE. Any metal from the precursor by itself grows at this compound face's rates, though it would soon cover the face, so such growth may be false. RuCl3 (which is assumed to be as volatile as RuI3) leaves as fast as its vapour pressure in the model allows at 400 to 600 °C in rev-vdW-DF2; 350 to 600 °C in r²SCAN+rVV10; 425 to 650 °C in optB88-vdW. That rate is an upper bound, and the pressure can be several powers of ten off, so any etching, onset or end of growth there is unsure. Each functional takes free RuCl4 at its own lowest spin, with 0 unpaired electrons in rev-vdW-DF2, but 4 in r²SCAN+rVV10. On the face they all began from rev-vdW-DF2's spin, so one that favours another may bind it too weakly, by up to several tenths of an eV. In rev-vdW-DF2 at 300 to 400 °C a dose converts or removes nearly all of the main solid in the one layer within reach, so with a deeper reach it might go on."}, {"member": "Al(N(CH3)2)3 and then H2", "note": "None up to 923 K in rev-vdW-DF2, r²SCAN+rVV10 and optB88-vdW. Any metal from the precursor by itself grows at this compound face's rates, though it would soon cover the face, so such growth may be false. RuCl3 (which is assumed to be as volatile as RuI3) leaves as fast as its vapour pressure in the model allows at 400 to 600 °C in rev-vdW-DF2; 350 to 600 °C in r²SCAN+rVV10; 425 to 650 °C in optB88-vdW. That rate is an upper bound, and the pressure can be several powers of ten off, so any etching, onset or end of growth there is unsure. Each functional takes free RuCl4 at its own lowest spin, with 0 unpaired electrons in rev-vdW-DF2, but 4 in r²SCAN+rVV10. On the face they all began from rev-vdW-DF2's spin, so one that favours another may bind it too weakly, by up to several tenths of an eV. In rev-vdW-DF2 at 250 to 400 °C a dose converts or removes nearly all of the main solid in the one layer within reach, so with a deeper reach it might go on.", "RPBE": 798.0}, {"member": "AlCl3 and then H2", "note": "None up to 923 K in rev-vdW-DF2, r²SCAN+rVV10, optB88-vdW and RPBE. Any metal from the precursor by itself grows at this compound face's rates, though it would soon cover the face, so such growth may be false. RuCl3 (which is assumed to be as volatile as RuI3) leaves as fast as its vapour pressure in the model allows at 400 to 600 °C in rev-vdW-DF2; 350 to 600 °C in r²SCAN+rVV10; 425 to 650 °C in optB88-vdW. That rate is an upper bound, and the pressure can be several powers of ten off, so any etching, onset or end of growth there is unsure. Each functional takes free RuCl4 at its own lowest spin, with 0 unpaired electrons in rev-vdW-DF2, but 4 in r²SCAN+rVV10. On the face they all began from rev-vdW-DF2's spin, so one that favours another may bind it too weakly, by up to several tenths of an eV. Growth counts as self-limited at 525 to 650 °C in r²SCAN+rVV10, though it's unlimited at a lower temperature. Only thresholds tell the two apart, so it may still rise in step with the dose. "}, {"member": "AlH(CH3)2", "note": "None up to 923 K in rev-vdW-DF2, r²SCAN+rVV10 and optB88-vdW. The cycles already deposit from 598 K in r²SCAN+rVV10 (solid C) and 523 K in optB88-vdW (solid C), and only the favouring of that solid keeps this from counting. How much of it would form wasn't calculated. Any metal from the precursor by itself grows at this compound face's rates, though it would soon cover the face, so such growth may be false. RuCl3 (which is assumed to be as volatile as RuI3) leaves as fast as its vapour pressure in the model allows at 400 to 600 °C in rev-vdW-DF2; 350 to 600 °C in r²SCAN+rVV10; 425 to 650 °C in optB88-vdW. That rate is an upper bound, and the pressure can be several powers of ten off, so any etching, onset or end of growth there is unsure. Each functional takes free RuCl4 at its own lowest spin, with 0 unpaired electrons in rev-vdW-DF2, but 4 in r²SCAN+rVV10. On the face they all began from rev-vdW-DF2's spin, so one that favours another may bind it too weakly, by up to several tenths of an eV. At 50 °C in rev-vdW-DF2; 125 °C in r²SCAN+rVV10 the cycles don't settle, but swing, and their mean is given. Such swings need the model's uniform layer, and may not be real. In rev-vdW-DF2 at 275 to 400 °C a dose converts or removes nearly all of the main solid in the one layer within reach, so with a deeper reach it might go on.", "RPBE": 498.0}, {"member": "AlH3(N(CH3)3)", "note": "None up to 923 K in rev-vdW-DF2, r²SCAN+rVV10 and optB88-vdW. Any metal from the precursor by itself grows at this compound face's rates, though it would soon cover the face, so such growth may be false. No calculated solid limits how fast AlHCl2 can leave, so that volatility is assumed. RuCl3 (which is assumed to be as volatile as RuI3) leaves as fast as its vapour pressure in the model allows at 400 to 600 °C in rev-vdW-DF2; 350 to 600 °C in r²SCAN+rVV10; 425 to 650 °C in optB88-vdW. That rate is an upper bound, and the pressure can be several powers of ten off, so any etching, onset or end of growth there is unsure. Each functional takes free RuCl4 at its own lowest spin, with 0 unpaired electrons in rev-vdW-DF2, but 4 in r²SCAN+rVV10. On the face they all began from rev-vdW-DF2's spin, so one that favours another may bind it too weakly, by up to several tenths of an eV. In rev-vdW-DF2 at 275 to 400 °C a dose converts or removes nearly all of the main solid in the one layer within reach, so with a deeper reach it might go on.", "RPBE": 473.0}], "agreement": {"all methods but RPBE": {"on_each_member's_sign": {"agree": 3, "disagree": 0}, "on_each_pair's_order": {"agree": 0, "disagree": 0, "too_close_to_tell": 3}}, "all methods": {"on_each_member's_sign": {"agree": 3, "disagree": 0}, "on_each_pair's_order": {"agree": 0, "disagree": 0, "too_close_to_tell": 3}}, "optB88-vdW against rev-vdW-DF2": {"on_each_member's_sign": {"agree": 3, "disagree": 0}, "on_each_pair's_order": {"agree": 0, "disagree": 0, "too_close_to_tell": 3}, "mean_difference": -8.33, "mean_absolute_difference_as_percent_of_the_mean_size": 1.5, "mean_absolute_difference_in_changes_between_members_as_percent_of_their_mean_size": null}}}, {"quantity": "the width of the film's window of self-limited growth up to 400 °C, in K (25 for each temperature in it)", "methods_and_checks": ["Our own mean-field simulations of thermal ALD on one face of the film, every 25 °C from 50 to 650 °C, with rate constants from plane-wave DFT: rev-vdW-DF2's structures and vibrations, and each functional's single points. Doses are 10 Pa of the precursor for 2 s and 100 Pa of each co-reactant for 10 s. optB88-vdW is close kin to rev-vdW-DF2, and RPBE has no dispersion, which can give a molecule a false barrier to landing. The model has only the film's own surface and buries free carbon only where a quantity says so, so it can miss the decomposition that ends a real window. It assumes that by-products never return, so that an uphill cycle can run, that a dose of Si or B limits itself, and that just one layer of a compound film can react in a cycle, and mixes freely. It also assumes that H and a co-reactant's own species don't crowd the precursor's, though in DFT's layers they do. Many windows rest on that, so a note gives rev-vdW-DF2's value with shared crowding where it differs. Each cycle has its own list of steps, whose choice can change a carbon-bearing precursor's growth hundreds of times, and decide whether there is any. A full layer can jam, since a step's products need their whole size in it, which can give a false lack of growth. Growth can be very sensitive to those sizes: making one residue 7% smaller cut one cycle's a hundredfold, and giving fragments that differ only in H their own sizes, in place of one, moved some onsets by over 200 K, in several functionals alike. Growth counts as the film's where it's near its composition, the precursor doesn't go on depositing with its residues, and no one foreign solid stays favoured, with over one atom a nm² of its foreign elements on the face, through all the doses (in unlimited growth, the precursor's) of the last cycle, or of most of the last ones where they swing. One usually is after some dose, so a real film may be impure. Growth doesn't count as self-limited where a longer dose of the precursor, or of a co-reactant with Al or Zn, was found to raise the deposit steeply, to several layers. All four functionals put every checked deposition from a halide, a carbonyl or RuO4 too far uphill, by about half of its enthalpy's mean size, so a lack of growth, or etching, may be false even where they agree. This model missed our pass mark against published processes (70% of each outcome right, and temperatures within 50 K, better than guessing their median and 75% in order). So did an earlier version, whose cases guided its changes. It ran at its own doses, on flat faces, and is fitted to no case, but wasn't built blind to any. Growth counted, self-limited or not, at any temperature that the paper tried, unless one foreign solid stayed favoured. The figures are rev-vdW-DF2's. Its new cases are too few for a pass. Of 6 processes that grew the metal, it grew it in 3, but all of those are just old cases with one more dose. In 6 that grew an oxide or a nitride, it grew no metal, but nothing else either. For 7 precursors, its temperatures of decomposition were a mean 219 K from the published ones (42% of the absolute temperature; +162 K with its sign), or 120 K (23%; +40 K) if their carbon can become graphite, against 85 K for guessing their median. Many of the published ones are only upper bounds, and one is disputed. On the old cases, which are no test of the changes, it grew the metal in 19 of the 24 that did (RPBE in 4, and rev-vdW-DF2 in 2 if every adsorbate crowds every other), and wrongly in 3 of the 11 that didn't. It was off by 78 K (16%; +58 K) in 18 lowest reported temperatures of growth, against 47 K for guessing, and by 267 K (50%; +255 K) in 8 of decomposition, or 126 K (24%; +37 K) with graphite, against 86 K. Temperatures outside 50 to 650 °C count as those ends, and without graphite 9 of the 15 precursors didn't decompose below 650 °C. Most of the processes that grew the metal burn the ligands of Ru, Rh or Ir, and none confirms the model's growth from a chloride, or of a silicide or an aluminide. The model also missed our pass mark on published processes for Co, Cu, Ni, Pt, W and four nitrides, with no silicide or aluminide among them. They were listed beforehand, but the model was then changed after runs on closely related cycles, and a few weren't calculated. In rev-vdW-DF2 it grew the metal in 13 of 15 that did (7 if every adsorbate crowds every other, and 4 in RPBE), though two of those were only a Cu precursor's own decomposition. The count stayed at 13 until more of nitrogen's steps were added, which made it 14, but that came after these results had been seen, so the gain is no test. It grew the metal in just 2 of 12 more that had been set aside as poorer tests. It grew a conducting nitride in 2 of 10 that did, and only from 450 °C. Of 28 that gave an oxide, another nitride or nothing, it wrongly grew the conductor in 11 (4 with that crowding), and nothing in 14. With O₂ or O₃ as the only co-reactant, all 12 processes of Co, Cu, Ni and W really gave oxides, but it gave the metal in 7. It was off by a mean 122 K (23% of the absolute temperature; +89 K with its sign) in 11 lowest reported temperatures of growth, most of all on the nitrides, against 79 K for guessing their median. In 11 temperatures of decomposition, many only bounds and none on Cu or Ni, it was off by 264 K (51%; +264 K), or 135 K (26%; +84 K) with graphite, against 66 K. Those figures count as 650 °C the 2 that didn't grow below that, and the 7 that didn't decompose (1 with graphite)."], "members": [{"member": "Al(C2H5)3", "note": "Any metal from the precursor by itself grows at this compound face's rates, though it would soon cover the face, so such growth may be false. RuCl3 (which is assumed to be as volatile as RuI3) leaves as fast as its vapour pressure in the model allows at 400 to 600 °C in rev-vdW-DF2; 350 to 600 °C in r²SCAN+rVV10; 425 to 650 °C in optB88-vdW. That rate is an upper bound, and the pressure can be several powers of ten off, so any etching, onset or end of growth there is unsure. Each functional takes free RuCl4 at its own lowest spin, with 0 unpaired electrons in rev-vdW-DF2, but 4 in r²SCAN+rVV10. On the face they all began from rev-vdW-DF2's spin, so one that favours another may bind it too weakly, by up to several tenths of an eV. In rev-vdW-DF2 at 150 °C more of the metal goes into Ru2Al3 than into RuAl. It counts as the film because the whole deposit is within 9 at.% of its composition. In rev-vdW-DF2 at 175 to 400 °C a dose converts or removes nearly all of the main solid in the one layer within reach, so with a deeper reach it might go on.", "rev-vdW-DF2": 0.0, "r²SCAN+rVV10": 0.0, "optB88-vdW": 0.0, "RPBE": 0.0}, {"member": "Al(CH3)2Cl and then H2", "note": "With shared crowding, 0 K. At 300 °C rev-vdW-DF2 favours solid C after Al(CH3)2Cl, by 1.01 eV an atom; and C after H2, by 0.80 eV an atom. The model keeps such atoms on top, for another dose to remove, so a real film may be less pure, or that solid. Any metal from the precursor by itself grows at this compound face's rates, though it would soon cover the face, so such growth may be false. RuCl3 (which is assumed to be as volatile as RuI3) leaves as fast as its vapour pressure in the model allows at 400 to 600 °C in rev-vdW-DF2; 350 to 600 °C in r²SCAN+rVV10; 425 to 650 °C in optB88-vdW. That rate is an upper bound, and the pressure can be several powers of ten off, so any etching, onset or end of growth there is unsure. Each functional takes free RuCl4 at its own lowest spin, with 0 unpaired electrons in rev-vdW-DF2, but 4 in r²SCAN+rVV10. On the face they all began from rev-vdW-DF2's spin, so one that favours another may bind it too weakly, by up to several tenths of an eV. In rev-vdW-DF2 at 300 °C more of the metal goes into Ru2Al3 than into RuAl. It counts as the film because the whole deposit is within 9 at.% of its composition. In rev-vdW-DF2 at 325 to 400 °C a dose converts or removes nearly all of the main solid in the one layer within reach, so with a deeper reach it might go on.", "r²SCAN+rVV10": 0.0}, {"member": "Al(CH3)3", "note": "With shared crowding, 0 K. At 300 °C rev-vdW-DF2 favours solid C after Al(CH3)3, by 1.00 eV an atom. The model keeps such atoms on top, for another dose to remove, so a real film may be less pure, or that solid. Any metal from the precursor by itself grows at this compound face's rates, though it would soon cover the face, so such growth may be false. RuCl3 (which is assumed to be as volatile as RuI3) leaves as fast as its vapour pressure in the model allows at 400 to 600 °C in rev-vdW-DF2; 350 to 600 °C in r²SCAN+rVV10; 425 to 650 °C in optB88-vdW. That rate is an upper bound, and the pressure can be several powers of ten off, so any etching, onset or end of growth there is unsure. Each functional takes free RuCl4 at its own lowest spin, with 0 unpaired electrons in rev-vdW-DF2, but 4 in r²SCAN+rVV10. On the face they all began from rev-vdW-DF2's spin, so one that favours another may bind it too weakly, by up to several tenths of an eV. In rev-vdW-DF2 at 325 to 400 °C a dose converts or removes nearly all of the main solid in the one layer within reach, so with a deeper reach it might go on.", "r²SCAN+rVV10": 0.0, "optB88-vdW": 0.0, "RPBE": 0.0}, {"member": "Al(CH3)3 and then H2", "note": "With shared crowding, 0 K. At 300 °C rev-vdW-DF2 favours solid C after Al(CH3)3, by 1.00 eV an atom; and C after H2, by 0.83 eV an atom. The model keeps such atoms on top, for another dose to remove, so a real film may be less pure, or that solid. Any metal from the precursor by itself grows at this compound face's rates, though it would soon cover the face, so such growth may be false. RuCl3 (which is assumed to be as volatile as RuI3) leaves as fast as its vapour pressure in the model allows at 400 to 600 °C in rev-vdW-DF2; 350 to 600 °C in r²SCAN+rVV10; 425 to 650 °C in optB88-vdW. That rate is an upper bound, and the pressure can be several powers of ten off, so any etching, onset or end of growth there is unsure. Each functional takes free RuCl4 at its own lowest spin, with 0 unpaired electrons in rev-vdW-DF2, but 4 in r²SCAN+rVV10. On the face they all began from rev-vdW-DF2's spin, so one that favours another may bind it too weakly, by up to several tenths of an eV. In rev-vdW-DF2 at 325 to 400 °C a dose converts or removes nearly all of the main solid in the one layer within reach, so with a deeper reach it might go on.", "r²SCAN+rVV10": 0.0, "optB88-vdW": 0.0, "RPBE": 0.0}, {"member": "Al(CH3CH(CH2)CH3)3", "note": "Any metal from the precursor by itself grows at this compound face's rates, though it would soon cover the face, so such growth may be false. RuCl3 (which is assumed to be as volatile as RuI3) leaves as fast as its vapour pressure in the model allows at 400 to 600 °C in rev-vdW-DF2; 350 to 600 °C in r²SCAN+rVV10; 425 to 650 °C in optB88-vdW. That rate is an upper bound, and the pressure can be several powers of ten off, so any etching, onset or end of growth there is unsure. Each functional takes free RuCl4 at its own lowest spin, with 0 unpaired electrons in rev-vdW-DF2, but 4 in r²SCAN+rVV10. On the face they all began from rev-vdW-DF2's spin, so one that favours another may bind it too weakly, by up to several tenths of an eV. In rev-vdW-DF2 at 300 to 400 °C a dose converts or removes nearly all of the main solid in the one layer within reach, so with a deeper reach it might go on.", "rev-vdW-DF2": 0.0, "r²SCAN+rVV10": 0.0, "optB88-vdW": 0.0, "RPBE": 0.0}, {"member": "Al(N(CH3)2)3 and then H2", "note": "Any metal from the precursor by itself grows at this compound face's rates, though it would soon cover the face, so such growth may be false. RuCl3 (which is assumed to be as volatile as RuI3) leaves as fast as its vapour pressure in the model allows at 400 to 600 °C in rev-vdW-DF2; 350 to 600 °C in r²SCAN+rVV10; 425 to 650 °C in optB88-vdW. That rate is an upper bound, and the pressure can be several powers of ten off, so any etching, onset or end of growth there is unsure. Each functional takes free RuCl4 at its own lowest spin, with 0 unpaired electrons in rev-vdW-DF2, but 4 in r²SCAN+rVV10. On the face they all began from rev-vdW-DF2's spin, so one that favours another may bind it too weakly, by up to several tenths of an eV. In rev-vdW-DF2 at 250 to 400 °C a dose converts or removes nearly all of the main solid in the one layer within reach, so with a deeper reach it might go on.", "rev-vdW-DF2": 0.0, "r²SCAN+rVV10": 0.0, "optB88-vdW": 0.0, "RPBE": 0.0}, {"member": "AlCl3 and then H2", "note": "Any metal from the precursor by itself grows at this compound face's rates, though it would soon cover the face, so such growth may be false. RuCl3 (which is assumed to be as volatile as RuI3) leaves as fast as its vapour pressure in the model allows at 400 to 600 °C in rev-vdW-DF2; 350 to 600 °C in r²SCAN+rVV10; 425 to 650 °C in optB88-vdW. That rate is an upper bound, and the pressure can be several powers of ten off, so any etching, onset or end of growth there is unsure. Each functional takes free RuCl4 at its own lowest spin, with 0 unpaired electrons in rev-vdW-DF2, but 4 in r²SCAN+rVV10. On the face they all began from rev-vdW-DF2's spin, so one that favours another may bind it too weakly, by up to several tenths of an eV. Growth counts as self-limited at 525 to 650 °C in r²SCAN+rVV10, though it's unlimited at a lower temperature. Only thresholds tell the two apart, so it may still rise in step with the dose. ", "rev-vdW-DF2": 0.0, "r²SCAN+rVV10": 0.0, "optB88-vdW": 0.0, "RPBE": 0.0}, {"member": "AlH(CH3)2", "note": "Any metal from the precursor by itself grows at this compound face's rates, though it would soon cover the face, so such growth may be false. RuCl3 (which is assumed to be as volatile as RuI3) leaves as fast as its vapour pressure in the model allows at 400 to 600 °C in rev-vdW-DF2; 350 to 600 °C in r²SCAN+rVV10; 425 to 650 °C in optB88-vdW. That rate is an upper bound, and the pressure can be several powers of ten off, so any etching, onset or end of growth there is unsure. Each functional takes free RuCl4 at its own lowest spin, with 0 unpaired electrons in rev-vdW-DF2, but 4 in r²SCAN+rVV10. On the face they all began from rev-vdW-DF2's spin, so one that favours another may bind it too weakly, by up to several tenths of an eV. At 50 °C in rev-vdW-DF2; 125 °C in r²SCAN+rVV10 the cycles don't settle, but swing, and their mean is given. Such swings need the model's uniform layer, and may not be real. In rev-vdW-DF2 at 275 to 400 °C a dose converts or removes nearly all of the main solid in the one layer within reach, so with a deeper reach it might go on.", "rev-vdW-DF2": 0.0, "r²SCAN+rVV10": 0.0, "optB88-vdW": 0.0, "RPBE": 0.0}, {"member": "AlH3(N(CH3)3)", "note": "Any metal from the precursor by itself grows at this compound face's rates, though it would soon cover the face, so such growth may be false. No calculated solid limits how fast AlHCl2 can leave, so that volatility is assumed. RuCl3 (which is assumed to be as volatile as RuI3) leaves as fast as its vapour pressure in the model allows at 400 to 600 °C in rev-vdW-DF2; 350 to 600 °C in r²SCAN+rVV10; 425 to 650 °C in optB88-vdW. That rate is an upper bound, and the pressure can be several powers of ten off, so any etching, onset or end of growth there is unsure. Each functional takes free RuCl4 at its own lowest spin, with 0 unpaired electrons in rev-vdW-DF2, but 4 in r²SCAN+rVV10. On the face they all began from rev-vdW-DF2's spin, so one that favours another may bind it too weakly, by up to several tenths of an eV. In rev-vdW-DF2 at 275 to 400 °C a dose converts or removes nearly all of the main solid in the one layer within reach, so with a deeper reach it might go on.", "rev-vdW-DF2": 0.0, "r²SCAN+rVV10": 0.0, "optB88-vdW": 0.0, "RPBE": 0.0}]}]}